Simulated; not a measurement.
{"material": "Fm-3m Co₂MnSi(110) on Amm2 KNbO₃(010)", "family": "metals on semiconductors and insulators", "design": {"substrate": "KNbO3", "film": "Co2MnSi", "fit": 1}, "method": "One abrupt interface between two stoichiometric slabs in vacuum, at 0 K, with the film strained to the substrate. Indices are on the axes of each space group's standard setting. Each crystal was relaxed beforehand in r²SCAN+rVV10 in VASP. The learned potential PET-MAD ranked its faces and endings, and with D3 chose the arrangement, and but for magnetic metals and some other magnets set the film's thinning and inner displacements and each slab's far face, which DFT holds as they are. r²SCAN+rVV10 in our DFT code (PAW, 480 eV, dipole correction) relaxed up to 6 Å on each side of the interface, and the same atoms of each slab alone, for up to three pairs of endings. The values are those of the pair with the highest work of separation less the cost of its two cuts, which is the potential's less what the bare slabs gain in DFT. Band edges are those of the unstrained bulk crystals in HSE06, plus any spin–orbit shift from r²SCAN in VASP, lined up by the atoms' potentials in each slab's middle, and followed to the interface along any field there.", "check_against_measurements": {"summary": "The barriers were compared with published measurements on 249 pairs, whatever face was measured and with a pair's two barriers related by its measured gap, and were 0.45 eV off for electrons and 0.53 for holes (root mean square), with the largest misses on wide gaps. Their differences between two substrates under one metal beat predicting none, though for electrons only narrowly without the gaps of over 5 eV, but those between two metals on one substrate didn't: they were 0.44 eV off against 0.38, though 70% of those measured at 0.2 eV or more had the right sign. The works were compared with those of 62 pairs, mostly from liquid drops on ceramics or glass and then raised by 28% (the median by which the solid metals' calculated surface energies exceed their liquids' measured surface tensions), and were 0.76 J/m² too high on average, most of all on nitrides, SiC and diamond, and their differences were worse than predicting none (1.04 against 0.54 J/m²). The dipole is unchecked. Where two metals' barriers were calculated to differ by 0.65 eV or more, the measured difference was typically a third of that, so a ranking of metals is the calculation's, and may not hold in real contacts. The 25 electron barriers that were calculated at 0.6 eV or less, with 1.5 eV or more for holes, were 0.5 eV too low on average. About a fifth of the library was added after this comparison: most of its magnets, ordered alloys and semimetals, every crystal of over 24 atoms, and those with Pr, Nd or a noble gas. Eleven electron barriers with those metals, seven of them Cr's, were then 0.77 eV off, or 0.43 without Cr on BN, which was 2.2 eV too low. Three more were stopped unfinished.", "properties": {"electron barrier": {"bar": "missed, with an error in a change of substrate of 0.63 eV, against a bar of 0.40 and 1.31 for predicting no change", "least_change_taken_as_resolved": "0.65 eV"}, "hole barrier": {"bar": "missed, with an error in a change of substrate of 0.80 eV, against a bar of 0.40 and 1.71 for predicting no change", "least_change_taken_as_resolved": "0.8 eV"}}, "failed": {"a barrier's change between two metals on one substrate": "an error of 0.44 eV, against a bar of 0.40 and 0.38 for predicting no change", "work of separation": "an error in a change of 1.04 J/m², against a bar of 0.45 and 0.54 for predicting no change"}}, "known_limit": "Against measurements of liquid metals on crystals with a gap, this method's works of separation did worse than predicting no change. They are those of ideal, clean faces, and can be many times the measured ones, above all on diamond, SiC and nitrides.", "warnings": ["Nothing tests how far the two crystals would react in time, or whether this interface could be grown. Other faces, endings or oxygen contents can give very different values."], "caution": "Some of these results are doubtful; see the notes after them.", "substrate": {"formula": "KNbO3", "space_group": "Amm2", "lattice_lengths_A": [3.965, 5.683, 5.701], "face": "(010)", "cells_in_the_ending": 1, "outer_planes_before_relaxing": "O, KNbO at 1.4 Å, O₂ at 2.8 Å (the cut goes through a plane of O₂, and leaves it partly filled, with O)", "on_the_relaxed_bare_face": "each element's outermost atom lies at a depth of 0.0 Å for O, 0.9 Å for K and 1.4 Å for Nb", "hse06_gap_eV": 3.29, "r2scan_rvv10_gap_without_spin_orbit_coupling_eV": 2.38, "spin_orbit_coupling_included": true, "bare_ionisation_energy_eV": 7.59, "bare_electron_affinity_eV": 4.3}, "film": {"formula": "Co2MnSi", "space_group": "Fm-3m", "lattice_lengths_A": [5.573, 5.573, 5.573], "face": "(110)", "cells_in_the_ending": 1, "outer_planes_before_relaxing": "Co₂MnSi, Co₂MnSi at 2.0 Å", "on_the_relaxed_bare_face": "each element's outermost atom lies at a depth of 0.0 Å for Mn, 0.1 Å for Co and 0.2 Å for Si", "note": "The lattice lengths are the unstrained crystal's, and the bare levels the strained film's.", "bare_work_function_eV": 4.77}, "fit": "1 cell of Co₂MnSi(110) on 1 of KNbO₃(010), with [1-10] along [100], in 22.6 Å² and 59 atoms; the film is strained by +2.3% and +0.6% in the plane and −1.6% along its normal", "values": {"electron_barrier_eV": -0.09, "hole_barrier_eV": 3.38, "work_of_separation_J_per_m2": 1.13, "shortest_distance_across_A": 1.89, "interface_dipole_eV": 0.56}, "standard_errors": {"electron_barrier_eV": 0.2, "hole_barrier_eV": 0.2, "interface_dipole_eV": 0.2}, "definitions": {"electron_barrier_eV": "The substrate's conduction edge less the Fermi level.", "hole_barrier_eV": "The Fermi level less the substrate's valence edge.", "work_of_separation_J_per_m2": "The energy to part the interface into two relaxed slabs, with the film still strained.", "shortest_distance_across_A": "The shortest distance between an atom of the substrate and one of the film.", "interface_dipole_eV": "How far joining raises the film's levels against the substrate's, from where a common vacuum level puts them.", "standard_errors": "Rough allowances for tied endings, a field in a slab, charge in r²SCAN's bands or a semimetal's gap on the k-mesh. They aren't statistical, and leave out the method's own error."}, "search": ["the learned potential PET-MAD, with D3's dispersion, relaxed 32 placings, and has a work of separation of 1.31 J/m² for this one", "KNbO₃ ends, before relaxing and in one cell of its face, in O, KNbO at 1.4 Å, O₂ at 2.8 Å (the cut goes through a plane of O₂, and leaves it partly filled, with O)", "Co₂MnSi ends, before relaxing and in one cell of its face, in Co₂MnSi, Co₂MnSi at 2.0 Å", "the potential has no spin, and was given Ni in place of Co", "in the search, ferromagnetic Co₂MnSi kept its bulk's structure throughout"], "other_endings": [], "bonding": "shortest distance across 1.89 Å (Mn–O, the film's atom first); contacts within 1.17 times their covalent radii and 0.7 Å of both atoms' shortest: Mn–O 4.4 per nm² at 1.89 Å, Co–K 4.4 per nm² at 3.21 Å", "structure": {"cell_A": [[3.965, 0.0, 0.0], [0.0, 5.701, 0.0], [0.0, 0.0, 44.8]], "symbols": "O K Nb O O O K Nb O O O K Nb O O O K Nb O O O K Nb O O O K Nb O O O K Nb O O Co Co Mn Si Co Co Mn Si Co Co Mn Si Co Co Mn Si Co Co Mn Si Co Co Mn Si", "substrate_atoms": 35, "positions_from_the_learned_potential_A": [[1.98, 1.57, 6.78], [0.0, 0.03, 7.74], [1.98, 2.7, 8.13], [3.97, 3.1, 8.03], [1.98, 1.57, 9.56], [1.98, 4.51, 9.36], [0.0, 2.86, 10.93], [2.0, 5.6, 10.88], [3.96, 0.09, 10.9], [1.98, 4.35, 12.29], [1.98, 1.5, 12.32], [0.0, 5.68, 13.73], [1.98, 2.76, 13.73], [0.0, 2.94, 13.73], [1.98, 1.5, 15.14], [1.98, 4.35, 15.16], [0.0, 2.83, 16.57], [1.98, 5.61, 16.57], [0.0, 0.09, 16.57], [1.98, 4.35, 17.98], [1.98, 1.5, 18.0], [0.0, 5.68, 19.41], [1.98, 2.76, 19.41], [0.0, 2.94, 19.41], [1.98, 1.49, 20.84], [1.98, 4.33, 20.93], [0.0, 2.88, 22.22], [2.02, 5.65, 22.24], [3.96, 0.11, 22.29], [1.97, 4.53, 23.82], [1.98, 1.6, 23.66], [3.97, 0.12, 25.26], [1.97, 2.85, 24.99], [3.96, 3.12, 25.09], [1.97, 1.76, 26.48], [1.96, 3.14, 38.02], [1.96, 0.29, 38.02], [3.95, 4.57, 38.02], [3.95, 1.72, 38.02], [3.95, 0.29, 36.08], [3.95, 3.14, 36.08], [1.96, 1.72, 36.08], [1.96, 4.57, 36.08], [1.96, 3.14, 34.15], [1.96, 0.29, 34.15], [3.95, 4.57, 34.15], [3.95, 1.72, 34.15], [3.95, 0.29, 32.21], [3.95, 3.14, 32.21], [1.96, 1.72, 32.21], [1.96, 4.57, 32.21], [1.96, 3.14, 30.27], [1.96, 0.29, 30.27], [3.95, 4.57, 30.27], [3.95, 1.72, 30.27], [3.95, 0.29, 28.33], [3.95, 3.14, 28.33], [1.96, 1.72, 28.33], [1.96, 4.57, 28.33]], "relaxed_positions_A": [[1.98, 1.57, 6.78], [0.0, 0.03, 7.74], [1.98, 2.7, 8.13], [3.97, 3.1, 8.03], [1.98, 1.57, 9.56], [1.98, 4.51, 9.36], [0.0, 2.86, 10.93], [2.0, 5.6, 10.88], [3.96, 0.09, 10.9], [1.98, 4.35, 12.29], [1.98, 1.5, 12.32], [0.0, 5.68, 13.73], [1.98, 2.76, 13.73], [0.0, 2.94, 13.73], [1.98, 1.5, 15.14], [1.98, 4.35, 15.16], [0.0, 2.83, 16.57], [1.98, 5.61, 16.57], [0.0, 0.09, 16.57], [1.98, 4.35, 17.98], [1.98, 1.5, 18.0], [0.0, 5.68, 19.41], [1.98, 2.76, 19.41], [0.0, 2.94, 19.41], [1.98, 1.47, 20.83], [1.98, 4.33, 20.91], [0.0, 2.88, 22.21], [2.0, 5.65, 22.24], [3.96, 0.09, 22.29], [1.98, 4.53, 23.82], [1.98, 1.62, 23.6], [3.96, 0.1, 25.27], [1.98, 2.83, 24.96], [3.96, 3.11, 25.1], [1.98, 1.63, 26.38], [1.95, 3.14, 38.13], [1.95, 0.29, 38.13], [3.93, 4.57, 38.13], [3.93, 1.71, 38.13], [3.93, 0.29, 36.19], [3.93, 3.14, 36.19], [1.95, 1.71, 36.19], [1.95, 4.57, 36.19], [1.95, 3.14, 34.25], [1.95, 0.29, 34.25], [3.93, 4.57, 34.25], [3.93, 1.71, 34.25], [3.93, 0.3, 32.3], [3.93, 3.12, 32.3], [1.95, 1.72, 32.31], [1.95, 4.57, 32.3], [1.95, 3.11, 30.35], [1.95, 0.32, 30.36], [3.93, 4.56, 30.38], [3.94, 1.72, 30.3], [3.94, 0.21, 28.48], [3.94, 3.23, 28.4], [1.96, 1.71, 28.27], [1.95, 4.57, 28.53]], "largest_force_eV_per_A": 0.073}, "notes_on_the_results": {"warnings": ["KNbO₃'s bare levels, and so the dipole, are those of its partly filled plane, and may be far from a real surface's. So may the line-up, where the crystals hardly bond.", "The Fermi level has reached r²SCAN's own conduction band, whose carriers hold it back, so the barriers are less sure. The edges are read just behind the relaxed atoms.", "A negative barrier's size isn't reliable, since the edges were corrected after the charge had settled, and the k-mesh misses the band's extremum. It means that there is little or no barrier, and that the other is about the gap."]}, "run_times": ["structure search with the learned potential PET-MAD and D3 (59 atoms): 126 s on 16 vCPUs (AMD EPYC).", "r²SCAN+rVV10 potentials and edges of a bulk crystal in our DFT code (5 atoms): 8 s on 16 vCPUs (Intel Xeon).", "HSE06 band edges of a bulk crystal in our DFT code (5 atoms): 6 s on 16 vCPUs (AMD EPYC).", "r²SCAN+rVV10 relaxation of a slab in our DFT code, 3 runs (24 to 59 atoms): 50 to 552 s each on 16 vCPUs (AMD EPYC, Intel Xeon).", "r²SCAN+rVV10 single point of a slab in our DFT code, 3 runs (24 to 59 atoms): 33 to 136 s each on 16 vCPUs (AMD EPYC, Intel Xeon)."]}